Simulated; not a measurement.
{"material": "Pm-3m LaPb₃(110) on F-43m SiC(110)", "family": "metals on semiconductors and insulators", "design": {"substrate": "SiC", "film": "LaPb3", "fit": 1}, "method": "One abrupt interface between two stoichiometric slabs in vacuum, at 0 K, with the film strained to the substrate. Indices are on the axes of each space group's standard setting. Each crystal was relaxed beforehand in r²SCAN+rVV10 in VASP. The learned potential PET-MAD ranked its faces and endings, and with D3 chose the arrangement, and but for magnetic metals and some other magnets set the film's thinning and inner displacements and each slab's far face, which DFT holds as they are. r²SCAN+rVV10 in our DFT code (PAW, 480 eV, dipole correction) relaxed up to 6 Å on each side of the interface, and the same atoms of each slab alone, for up to three pairs of endings. The values are those of the pair with the highest work of separation less the cost of its two cuts, which is the potential's less what the bare slabs gain in DFT. Band edges are those of the unstrained bulk crystals in HSE06, plus any spin–orbit shift from r²SCAN in VASP, lined up by the atoms' potentials in each slab's middle, and followed to the interface along any field there.", "check_against_measurements": {"summary": "The barriers were compared with published measurements on 249 pairs, whatever face was measured and with a pair's two barriers related by its measured gap, and were 0.45 eV off for electrons and 0.53 for holes (root mean square), with the largest misses on wide gaps. Their differences between two substrates under one metal beat predicting none, though for electrons only narrowly without the gaps of over 5 eV, but those between two metals on one substrate didn't: they were 0.44 eV off against 0.38, though 70% of those measured at 0.2 eV or more had the right sign. The works were compared with those of 62 pairs, mostly from liquid drops on ceramics or glass and then raised by 28% (the median by which the solid metals' calculated surface energies exceed their liquids' measured surface tensions), and were 0.76 J/m² too high on average, most of all on nitrides, SiC and diamond, and their differences were worse than predicting none (1.04 against 0.54 J/m²). The dipole is unchecked. Where two metals' barriers were calculated to differ by 0.65 eV or more, the measured difference was typically a third of that, so a ranking of metals is the calculation's, and may not hold in real contacts. The 25 electron barriers that were calculated at 0.6 eV or less, with 1.5 eV or more for holes, were 0.5 eV too low on average. About a fifth of the library was added after this comparison: most of its magnets, ordered alloys and semimetals, every crystal of over 24 atoms, and those with Pr, Nd or a noble gas. Eleven electron barriers with those metals, seven of them Cr's, were then 0.77 eV off, or 0.43 without Cr on BN, which was 2.2 eV too low. Three more were stopped unfinished.", "properties": {"electron barrier": {"bar": "missed, with an error in a change of substrate of 0.63 eV, against a bar of 0.40 and 1.31 for predicting no change", "least_change_taken_as_resolved": "0.65 eV"}, "hole barrier": {"bar": "missed, with an error in a change of substrate of 0.80 eV, against a bar of 0.40 and 1.71 for predicting no change", "least_change_taken_as_resolved": "0.8 eV"}}, "failed": {"a barrier's change between two metals on one substrate": "an error of 0.44 eV, against a bar of 0.40 and 0.38 for predicting no change", "work of separation": "an error in a change of 1.04 J/m², against a bar of 0.45 and 0.54 for predicting no change"}}, "known_limit": "Against measurements of liquid metals on crystals with a gap, this method's works of separation did worse than predicting no change. They are those of ideal, clean faces, and can be many times the measured ones, above all on diamond, SiC and nitrides. Our DFT code often warns that a k-mesh, which is shifted off Γ, lacks the crystal's symmetry. For 107 bulk crystals with that warning, the HSE06 gaps were within 0.1 eV of VASP's. Its effect on the slabs is untested.", "warnings": ["Nothing tests whether the two crystals would react, or whether this interface could be grown. Other faces, endings or oxygen contents can give very different values."], "caution": "Some of these results are doubtful; see the notes after them.", "substrate": {"formula": "SiC", "space_group": "F-43m", "lattice_lengths_A": [4.35, 4.35, 4.35], "face": "(110)", "cells_in_the_ending": 1, "outer_planes_before_relaxing": "SiC, SiC at 1.5 Å", "hse06_gap_eV": 2.22, "r2scan_rvv10_gap_without_spin_orbit_coupling_eV": 1.68, "spin_orbit_coupling_included": false, "bare_ionisation_energy_eV": 6.72, "bare_electron_affinity_eV": 4.5}, "film": {"formula": "LaPb3", "space_group": "Pm-3m", "lattice_lengths_A": [4.921, 4.921, 4.921], "face": "(110)", "cells_in_the_ending": 1, "outer_planes_before_relaxing": "Pb, LaPb at 1.7 Å", "note": "The lattice lengths are the unstrained crystal's, and the bare levels the strained film's.", "bare_work_function_eV": 3.74}, "fit": "3 cells of LaPb₃(110) on 8 of SiC(110), with [1-11] along [001], in 107.1 Å² and 240 atoms; the film is strained by +2.1% and +2.1% in the plane and −1.5% along its normal", "values": {"electron_barrier_eV": 0.59, "hole_barrier_eV": 1.63, "work_of_separation_J_per_m2": 1.72, "shortest_distance_across_A": 2.3, "interface_dipole_eV": -1.34}, "standard_errors": {"work_of_separation_J_per_m2": 0.03, "electron_barrier_eV": 0.02, "hole_barrier_eV": 0.02, "interface_dipole_eV": 0.26, "shortest_distance_across_A": 0.07}, "definitions": {"electron_barrier_eV": "The substrate's conduction edge less the Fermi level.", "hole_barrier_eV": "The Fermi level less the substrate's valence edge.", "work_of_separation_J_per_m2": "The energy to part the interface into two relaxed slabs, with the film still strained.", "shortest_distance_across_A": "The shortest distance between an atom of the substrate and one of the film.", "interface_dipole_eV": "How far joining raises the film's levels against the substrate's, from where a common vacuum level puts them.", "standard_errors": "Rough allowances for tied endings, a field in a slab, charge in r²SCAN's bands or a semimetal's gap on the k-mesh. They aren't statistical, and leave out the method's own error."}, "search": ["the learned potential PET-MAD, with D3's dispersion, relaxed 32 placings of 3 pairs of endings, and has a work of separation of 1.69 J/m² for this one", "SiC ends, before relaxing and in one cell of its face, in SiC, SiC at 1.5 Å", "LaPb₃ ends, before relaxing and in one cell of its face, in Pb, LaPb at 1.7 Å"], "other_endings": ["in the same DFT with LaPb₃ ending in LaPb, Pb₂ at 1.7 Å, which ranks 0.03 J/m² behind: electron barrier 0.63 eV, hole barrier 1.59 eV, dipole −1.86 eV and work of separation 1.66 J/m² (its joined cell's furthest atom, of Pb, moved 0.78 Å; less sure, for states deep in a bare slab's gap)", "in the same DFT with LaPb₃ ending in Pb₂, LaPb at 1.7 Å, which ranks 0.17 J/m² behind: electron barrier 0.76 eV, hole barrier 1.46 eV, dipole −1.30 eV and work of separation 1.51 J/m² (its joined cell's furthest atom, of La, moved 1.88 Å; less sure, for states deep in a bare slab's gap and a rearranged joined cell)", "another pair of endings ties with the first, in this ranking or in the potential's alone, so its values could have come first"], "bonding": "shortest distance across 2.30 Å (Pb–C, the film's atom first); contacts within 1.17 times their covalent radii and 0.7 Å of both atoms' shortest: Pb–C 4.7 per nm² at 2.30–2.58 Å, La–C 2.8 per nm² at 2.55–2.81 Å, Pb–Si 6.5 per nm² at 2.79–3.00 Å, La–Si 3.7 per nm² at 3.10–3.32 Å", "structure": {"cell_A": [[0.0, 8.701, 0.0], [-12.305, 0.0, 0.0], [0.0, 0.0, 44.8]], "symbols": "Si C Si C Si C Si C Si C Si C Si C Si C Si C Si C Si C Si C Si C Si C Si C Si C Si C Si C Si C Si C Si C Si C Si C Si C Si C Si C Si C Si C Si C Si C Si C Si C Si C Si C Si C Si C Si C Si C Si C Si C Si C Si C Si C Si C Si C Si C Si C Si C Si C Si C Si C Si C Si C Si C Si C Si C Si C Si C Si C Si C Si C Si C Si C Si C Si C Si C Si C Si C Si C Si C Si C Si C Si C Si C Si C Si C Si C Si C Si C Si C Si C Si C Si C Si C Si C Si C Si C Si C Si C Si C Si C Si C Si C Si C Si C Si C Pb La Pb Pb Pb La Pb Pb Pb La Pb Pb Pb La Pb Pb Pb La Pb Pb Pb La Pb Pb Pb La Pb Pb Pb La Pb Pb Pb La Pb Pb Pb La Pb Pb Pb La Pb Pb Pb La Pb Pb", "substrate_atoms": 192, "positions_from_the_learned_potential_A": [[-7.69, 1.95, 6.94], [-9.23, 1.13, 6.71], [-9.23, 0.0, 8.18], [-7.69, 3.29, 8.21], [-7.69, 2.17, 9.78], [-9.23, 1.08, 9.76], [-9.23, 0.0, 11.3], [-7.69, 3.27, 11.3], [-7.69, 2.18, 12.84], [-9.23, 1.09, 12.84], [-9.23, 0.0, 14.38], [-7.69, 3.26, 14.38], [-7.69, 2.18, 15.91], [-9.23, 1.09, 15.91], [-9.23, 0.0, 17.45], [-7.69, 3.26, 17.45], [-7.69, 2.18, 18.99], [-9.23, 1.09, 19.0], [-9.23, 8.7, 20.54], [-7.7, 3.26, 20.54], [-7.69, 2.17, 22.12], [-9.24, 1.09, 22.09], [-9.29, 8.62, 23.58], [-7.66, 3.31, 23.58], [-7.69, 6.3, 6.94], [-9.23, 5.48, 6.71], [-9.23, 4.35, 8.18], [-7.69, 7.64, 8.21], [-7.69, 6.52, 9.78], [-9.23, 5.43, 9.76], [-9.23, 4.35, 11.3], [-7.69, 7.62, 11.3], [-7.69, 6.53, 12.84], [-9.23, 5.44, 12.84], [-9.23, 4.35, 14.38], [-7.69, 7.61, 14.38], [-7.69, 6.53, 15.91], [-9.23, 5.44, 15.91], [-9.23, 4.35, 17.45], [-7.69, 7.61, 17.45], [-7.69, 6.53, 19.0], [-9.23, 5.44, 18.99], [-9.22, 4.36, 20.53], [-7.69, 7.62, 20.55], [-7.68, 6.57, 22.14], [-9.21, 5.49, 22.06], [-9.19, 4.33, 23.52], [-7.68, 7.71, 23.7], [-4.62, 1.95, 6.94], [-6.15, 1.13, 6.71], [-6.15, 0.0, 8.18], [-4.62, 3.29, 8.21], [-4.62, 2.17, 9.78], [-6.15, 1.08, 9.76], [-6.15, 0.0, 11.3], [-4.62, 3.27, 11.3], [-4.61, 2.18, 12.84], [-6.15, 1.09, 12.84], [-6.15, 0.0, 14.38], [-4.61, 3.26, 14.38], [-4.61, 2.18, 15.91], [-6.15, 1.09, 15.91], [-6.15, 0.0, 17.45], [-4.61, 3.26, 17.45], [-4.62, 2.17, 18.97], [-6.15, 1.09, 18.97], [-6.15, 8.7, 20.5], [-4.62, 3.28, 20.49], [-4.61, 2.19, 22.01], [-6.14, 1.11, 22.01], [-6.11, 8.65, 23.46], [-4.59, 3.28, 23.52], [-4.62, 6.3, 6.94], [-6.15, 5.48, 6.71], [-6.15, 4.35, 8.18], [-4.62, 7.64, 8.21], [-4.62, 6.52, 9.78], [-6.15, 5.43, 9.76], [-6.15, 4.35, 11.3], [-4.62, 7.62, 11.3], [-4.61, 6.53, 12.84], [-6.15, 5.44, 12.84], [-6.15, 4.35, 14.38], [-4.61, 7.61, 14.38], [-4.61, 6.53, 15.91], [-6.15, 5.44, 15.91], [-6.15, 4.35, 17.45], [-4.61, 7.61, 17.45], [-4.62, 6.52, 18.98], [-6.16, 5.44, 18.98], [-6.17, 4.35, 20.52], [-4.61, 7.61, 20.5], [-4.61, 6.51, 22.03], [-6.15, 5.46, 22.06], [-6.11, 4.32, 23.56], [-4.63, 7.59, 23.51], [-1.54, 1.95, 6.94], [-3.08, 1.13, 6.71], [-3.08, 0.0, 8.18], [-1.54, 3.29, 8.21], [-1.54, 2.17, 9.78], [-3.08, 1.08, 9.76], [-3.08, 0.0, 11.3], [-1.54, 3.27, 11.3], [-1.54, 2.18, 12.84], [-3.08, 1.09, 12.84], [-3.08, 0.0, 14.38], [-1.54, 3.26, 14.38], [-1.54, 2.18, 15.91], [-3.08, 1.09, 15.91], [-3.08, 0.0, 17.45], [-1.54, 3.26, 17.45], [-1.53, 2.17, 18.98], [-3.08, 1.09, 18.97], [-3.08, 8.69, 20.49], [-1.53, 3.24, 20.52], [-1.53, 2.15, 22.08], [-3.09, 1.09, 22.02], [-3.13, 8.67, 23.51], [-1.53, 3.21, 23.58], [-1.54, 6.3, 6.94], [-3.08, 5.48, 6.71], [-3.08, 4.35, 8.18], [-1.54, 7.64, 8.21], [-1.54, 6.52, 9.78], [-3.08, 5.43, 9.76], [-3.08, 4.35, 11.3], [-1.54, 7.62, 11.3], [-1.54, 6.53, 12.84], [-3.08, 5.44, 12.84], [-3.08, 4.35, 14.38], [-1.54, 7.61, 14.38], [-1.54, 6.53, 15.91], [-3.08, 5.44, 15.91], [-3.08, 4.35, 17.45], [-1.54, 7.61, 17.45], [-1.53, 6.52, 18.98], [-3.07, 5.44, 18.98], [-3.07, 4.33, 20.49], [-1.54, 7.62, 20.5], [-1.55, 6.53, 22.03], [-3.07, 5.44, 22.02], [-3.03, 4.25, 23.46], [-1.6, 7.65, 23.53], [-10.77, 1.95, 6.94], [-0.0, 1.13, 6.71], [-0.0, 0.0, 8.18], [-10.77, 3.29, 8.21], [-10.77, 2.17, 9.78], [-0.0, 1.08, 9.76], [-0.0, 0.0, 11.3], [-10.77, 3.27, 11.3], [-10.77, 2.18, 12.84], [0.0, 1.09, 12.84], [-12.3, 0.0, 14.38], [-10.77, 3.26, 14.38], [-10.77, 2.18, 15.91], [-12.3, 1.09, 15.91], [-12.3, 0.0, 17.45], [-10.77, 3.26, 17.45], [-10.76, 2.18, 18.99], [-12.3, 1.09, 19.0], [-12.3, 8.7, 20.53], [-10.77, 3.27, 20.53], [-10.77, 2.18, 22.07], [-12.3, 1.07, 22.12], [-12.29, 8.57, 23.6], [-10.75, 3.34, 23.55], [-10.77, 6.3, 6.94], [-0.0, 5.48, 6.71], [-0.0, 4.35, 8.18], [-10.77, 7.64, 8.21], [-10.77, 6.52, 9.78], [-0.0, 5.43, 9.76], [-0.0, 4.35, 11.3], [-10.77, 7.62, 11.3], [-10.77, 6.53, 12.84], [0.0, 5.44, 12.84], [-12.3, 4.35, 14.38], [-10.77, 7.61, 14.38], [-10.77, 6.53, 15.91], [-12.3, 5.44, 15.91], [-12.3, 4.35, 17.45], [-10.77, 7.61, 17.45], [-10.77, 6.53, 18.99], [-12.3, 5.43, 18.99], [-0.01, 4.34, 20.52], [-10.77, 7.61, 20.54], [-10.78, 6.52, 22.09], [-0.02, 5.44, 22.07], [-0.04, 4.29, 23.57], [-10.78, 7.53, 23.65], [-11.64, 3.1, 38.09], [-8.61, 3.17, 36.47], [-10.63, 6.01, 37.04], [-9.66, 0.3, 34.94], [-11.81, 3.35, 34.98], [-10.68, 6.08, 33.21], [-8.61, 3.17, 33.18], [-11.7, 3.19, 31.53], [-9.65, 0.29, 31.53], [-8.55, 3.16, 29.85], [-10.62, 6.07, 29.78], [-9.9, 0.13, 28.23], [-11.49, 3.31, 28.18], [-10.62, 6.1, 25.87], [-8.01, 3.78, 26.08], [-10.43, 1.89, 25.37], [-3.44, 0.2, 38.09], [-0.41, 0.27, 36.47], [-2.43, 3.11, 37.04], [-1.46, 6.1, 34.94], [-3.61, 0.45, 34.98], [-2.47, 3.18, 33.21], [-0.41, 0.27, 33.18], [-3.5, 0.29, 31.53], [-1.45, 6.09, 31.53], [-0.47, 0.29, 29.89], [-2.48, 3.09, 29.72], [-1.3, 5.9, 28.31], [-3.57, 0.23, 28.14], [-1.78, 3.04, 26.1], [-0.39, 0.09, 26.54], [-1.94, 6.17, 25.29], [-7.54, 6.0, 38.09], [-4.51, 6.07, 36.47], [-6.53, 0.21, 37.04], [-5.56, 3.2, 34.94], [-7.71, 6.25, 34.98], [-6.57, 0.28, 33.21], [-4.51, 6.07, 33.18], [-7.6, 6.09, 31.53], [-5.55, 3.19, 31.53], [-4.53, 6.05, 29.77], [-6.53, 0.34, 29.68], [-5.35, 3.14, 27.95], [-7.69, 6.25, 28.16], [-7.45, 0.34, 26.16], [-5.34, 6.24, 25.48], [-4.61, 1.61, 25.22]], "relaxed_positions_A": [[-7.69, 1.95, 6.94], [-9.23, 1.13, 6.71], [-9.23, 0.0, 8.18], [-7.69, 3.29, 8.21], [-7.69, 2.17, 9.78], [-9.23, 1.08, 9.76], [-9.23, 0.0, 11.3], [-7.69, 3.27, 11.3], [-7.69, 2.18, 12.84], [-9.23, 1.09, 12.84], [-9.23, 0.0, 14.38], [-7.69, 3.26, 14.38], [-7.69, 2.18, 15.91], [-9.23, 1.09, 15.91], [-9.23, 0.0, 17.45], [-7.69, 3.26, 17.45], [-7.69, 2.18, 19.0], [-9.23, 1.09, 19.0], [-9.23, 8.71, 20.55], [-7.69, 3.26, 20.55], [-7.69, 2.17, 22.12], [-9.24, 1.09, 22.11], [-9.28, 8.63, 23.62], [-7.65, 3.3, 23.6], [-7.69, 6.3, 6.94], [-9.23, 5.48, 6.71], [-9.23, 4.35, 8.18], [-7.69, 7.64, 8.21], [-7.69, 6.52, 9.78], [-9.23, 5.43, 9.76], [-9.23, 4.35, 11.3], [-7.69, 7.62, 11.3], [-7.69, 6.53, 12.84], [-9.23, 5.44, 12.84], [-9.23, 4.35, 14.38], [-7.69, 7.61, 14.38], [-7.69, 6.53, 15.91], [-9.23, 5.44, 15.91], [-9.23, 4.35, 17.45], [-7.69, 7.61, 17.45], [-7.69, 6.53, 19.01], [-9.23, 5.44, 19.0], [-9.21, 4.36, 20.55], [-7.68, 7.63, 20.56], [-7.67, 6.58, 22.15], [-9.2, 5.49, 22.09], [-9.18, 4.32, 23.56], [-7.64, 7.71, 23.73], [-4.62, 1.95, 6.94], [-6.15, 1.13, 6.71], [-6.15, 0.0, 8.18], [-4.62, 3.29, 8.21], [-4.62, 2.17, 9.78], [-6.15, 1.08, 9.76], [-6.15, 0.0, 11.3], [-4.62, 3.27, 11.3], [-4.61, 2.18, 12.84], [-6.15, 1.09, 12.84], [-6.15, 0.0, 14.38], [-4.61, 3.26, 14.38], [-4.61, 2.18, 15.91], [-6.15, 1.09, 15.91], [-6.15, 0.0, 17.45], [-4.61, 3.26, 17.45], [-4.61, 2.18, 18.98], [-6.15, 1.09, 18.98], [-6.15, 8.7, 20.51], [-4.61, 3.28, 20.5], [-4.6, 2.2, 22.02], [-6.13, 1.12, 22.02], [-6.08, 8.67, 23.46], [-4.59, 3.29, 23.54], [-4.62, 6.3, 6.94], [-6.15, 5.48, 6.71], [-6.15, 4.35, 8.18], [-4.62, 7.64, 8.21], [-4.62, 6.52, 9.78], [-6.15, 5.43, 9.76], [-6.15, 4.35, 11.3], [-4.62, 7.62, 11.3], [-4.61, 6.53, 12.84], [-6.15, 5.44, 12.84], [-6.15, 4.35, 14.38], [-4.61, 7.61, 14.38], [-4.61, 6.53, 15.91], [-6.15, 5.44, 15.91], [-6.15, 4.35, 17.45], [-4.61, 7.61, 17.45], [-4.61, 6.52, 18.98], [-6.16, 5.44, 18.99], [-6.16, 4.35, 20.52], [-4.61, 7.61, 20.5], [-4.61, 6.5, 22.03], [-6.15, 5.46, 22.05], [-6.12, 4.32, 23.57], [-4.62, 7.57, 23.52], [-1.54, 1.95, 6.94], [-3.08, 1.13, 6.71], [-3.08, 0.0, 8.18], [-1.54, 3.29, 8.21], [-1.54, 2.17, 9.78], [-3.08, 1.08, 9.76], [-3.08, 0.0, 11.3], [-1.54, 3.27, 11.3], [-1.54, 2.18, 12.84], [-3.08, 1.09, 12.84], [-3.08, 0.0, 14.38], [-1.54, 3.26, 14.38], [-1.54, 2.18, 15.91], [-3.08, 1.09, 15.91], [-3.08, 0.0, 17.45], [-1.54, 3.26, 17.45], [-1.53, 2.17, 18.99], [-3.07, 1.09, 18.98], [-3.08, 8.7, 20.5], [-1.53, 3.24, 20.54], [-1.53, 2.14, 22.1], [-3.09, 1.09, 22.04], [-3.14, 8.65, 23.52], [-1.54, 3.19, 23.6], [-1.54, 6.3, 6.94], [-3.08, 5.48, 6.71], [-3.08, 4.35, 8.18], [-1.54, 7.64, 8.21], [-1.54, 6.52, 9.78], [-3.08, 5.43, 9.76], [-3.08, 4.35, 11.3], [-1.54, 7.62, 11.3], [-1.54, 6.53, 12.84], [-3.08, 5.44, 12.84], [-3.08, 4.35, 14.38], [-1.54, 7.61, 14.38], [-1.54, 6.53, 15.91], [-3.08, 5.44, 15.91], [-3.08, 4.35, 17.45], [-1.54, 7.61, 17.45], [-1.53, 6.52, 18.98], [-3.07, 5.44, 18.98], [-3.06, 4.33, 20.5], [-1.53, 7.62, 20.51], [-1.54, 6.53, 22.03], [-3.06, 5.44, 22.02], [-3.03, 4.26, 23.47], [-1.58, 7.65, 23.55], [-10.77, 1.95, 6.94], [-0.0, 1.13, 6.71], [-0.0, 0.0, 8.18], [-10.77, 3.29, 8.21], [-10.77, 2.17, 9.78], [-0.0, 1.08, 9.76], [-0.0, 0.0, 11.3], [-10.77, 3.27, 11.3], [-10.77, 2.18, 12.84], [0.0, 1.09, 12.84], [-12.3, 0.0, 14.38], [-10.77, 3.26, 14.38], [-10.77, 2.18, 15.91], [-12.3, 1.09, 15.91], [-12.3, 0.0, 17.45], [-10.77, 3.26, 17.45], [-10.76, 2.18, 19.0], [-12.3, 1.09, 19.0], [-12.29, 8.69, 20.55], [-10.76, 3.27, 20.54], [-10.77, 2.19, 22.09], [-12.29, 1.06, 22.13], [-12.27, 8.56, 23.63], [-10.77, 3.35, 23.58], [-10.77, 6.3, 6.94], [-0.0, 5.48, 6.71], [-0.0, 4.35, 8.18], [-10.77, 7.64, 8.21], [-10.77, 6.52, 9.78], [-0.0, 5.43, 9.76], [-0.0, 4.35, 11.3], [-10.77, 7.62, 11.3], [-10.77, 6.53, 12.84], [0.0, 5.44, 12.84], [-12.3, 4.35, 14.38], [-10.77, 7.61, 14.38], [-10.77, 6.53, 15.91], [-12.3, 5.44, 15.91], [-12.3, 4.35, 17.45], [-10.77, 7.61, 17.45], [-10.76, 6.53, 19.0], [-12.3, 5.43, 19.0], [-0.0, 4.34, 20.54], [-10.76, 7.6, 20.55], [-10.77, 6.52, 22.12], [-0.01, 5.45, 22.07], [-0.07, 4.31, 23.59], [-10.76, 7.51, 23.68], [-11.68, 3.03, 38.13], [-8.65, 3.1, 36.51], [-10.67, 5.94, 37.07], [-9.69, 0.23, 34.98], [-11.85, 3.28, 35.02], [-10.71, 6.01, 33.25], [-8.65, 3.1, 33.22], [-11.74, 3.12, 31.57], [-9.69, 0.22, 31.57], [-8.65, 3.07, 29.89], [-10.64, 6.04, 29.81], [-9.96, 0.09, 28.23], [-11.61, 3.3, 28.23], [-10.67, 6.1, 25.94], [-8.06, 3.76, 26.11], [-10.49, 1.91, 25.41], [-3.47, 0.13, 38.13], [-0.44, 0.2, 36.51], [-2.46, 3.04, 37.07], [-1.49, 6.03, 34.98], [-3.64, 0.38, 35.02], [-2.51, 3.11, 33.25], [-0.45, 0.2, 33.22], [-3.53, 0.22, 31.57], [-1.48, 6.02, 31.57], [-0.47, 0.26, 29.98], [-2.5, 3.07, 29.74], [-1.35, 5.98, 28.32], [-3.57, 0.2, 28.24], [-1.85, 3.09, 26.13], [-0.46, 0.12, 26.57], [-1.96, 6.18, 25.28], [-7.57, 5.93, 38.13], [-4.55, 6.0, 36.51], [-6.57, 0.14, 37.07], [-5.59, 3.13, 34.98], [-7.74, 6.18, 35.02], [-6.61, 0.21, 33.25], [-4.55, 6.0, 33.22], [-7.64, 6.02, 31.57], [-5.58, 3.12, 31.57], [-4.56, 5.97, 29.89], [-6.58, 0.27, 29.67], [-5.38, 3.11, 27.93], [-7.75, 6.2, 28.23], [-7.5, 0.37, 26.19], [-5.6, 6.32, 25.44], [-4.62, 1.63, 25.22]], "largest_force_eV_per_A": 0.037}, "notes_on_the_results": {"warnings": ["Alone, the slab of SiC has states deep in its gap, as a face that isn't fully reconstructed does. Its bare levels, the dipole and the work may therefore be far from a real surface's.", "The joined cell has rearranged, moving an atom of Pb in LaPb₃ by 2.0 Å, and another search could end elsewhere.", "Alone, the slab of LaPb₃ has rearranged, moving an atom of Pb by 3.7 Å. Its bare levels are that slab's, and the work is measured against it."]}, "run_times": ["structure search with the learned potential PET-MAD and D3 (240 atoms): 817 s on 16 vCPUs (AMD EPYC).", "r²SCAN+rVV10 potentials and edges of a bulk crystal in our DFT code (2 atoms): 6 s on 16 vCPUs (Intel Xeon).", "HSE06 band edges of a bulk crystal in our DFT code (2 atoms): 8 s on 16 vCPUs (Intel Xeon).", "r²SCAN+rVV10 relaxation of a slab in our DFT code, 7 runs (48 to 240 atoms): 45 to 1,298 s each on 16 vCPUs (AMD EPYC, Intel Xeon).", "r²SCAN+rVV10 single point of a slab in our DFT code, 3 runs (240 atoms): 281 to 488 s each on 60 vCPUs (AMD EPYC, Intel Xeon).", "r²SCAN+rVV10 single point of a slab in our DFT code, 4 runs (48 to 192 atoms): 67 to 181 s each on 16 vCPUs (AMD EPYC, Intel Xeon)."]}